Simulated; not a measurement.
{"formula": "Fr2GaCl5", "space_group": "I4mm", "property": "orbital make-up of the electronic states", "method": {"name": "r²SCAN+rVV10, with Löwdin's projections of the states", "program": "our DFT code", "known_error": "In our tests on 61 crystals, our DFT code and VASP agreed within 0.05 eV on a centre and 1 point on a share nine times in ten, but another choice of orbitals often changes a share by 10 to 60% of itself, and typically moves a centre by 0.1 eV, or by 0.3 for an early metal's d and 0.7 for a metal's p."}, "notes": ["Our DFT code projects the states on free atoms' orbitals, made orthogonal by Löwdin's method, and our own script averages over energy, so counts and shares are approximate.", "A shell's centre is the mean energy of the middle 80% of its filled states, over all its element's atoms, and its marks are the means around their 10% and 90% points. Its count includes its share of the bonds, so a formally empty shell has one too.", "Energies are from the valence-band top, and states are counted down to −17 eV. A shell may have gaps between its marks, so its centre is a mean and needn't be a level. Weight in a distant band can pull a mark far out, and the centre too.", "The shares of the highest filled and the lowest empty state are means over any states that are degenerate with them. Those within 0.3 eV can differ, since a flatter band nearby can outweigh that state.", "The rest of the states lies in shells that aren't named, such as most elements' outer s, or in no orbital, as between the atoms. Most metals' empty p shells aren't projected on, so their neighbours' counts and shares take in part of that weight.", "The values leave out spin–orbit coupling.", "The remaining notes are on the crystal's structure and ground state.", "Nearly all the compounds of Fr from which the hull is built are copies of like elements' compounds, so a missing competing phase is likelier than usual.", "The gap of a halide in r²SCAN+rVV10 is typically 25 to 35% too narrow, by our tests."], "structure": {"cell": {"a": 7.509, "c": 9.826}, "sites": [["Fr", "4b", 0, 0.5, 0], ["Ga", "2a", 0, 0, 0.204], ["Cl", "2a", 0, 0, 0.9782], ["Cl", "8c", 0.2145, 0.2145, 0.2543]], "relaxed_in": "r²SCAN+rVV10", "starting_structure": "a guess, made by putting other elements into another crystal's structure, with its cell estimated from like compounds, by learned potentials and a fit to DFT's volumes"}, "values": {"filled_shells": {"Ga 4s": {"electrons_per_atom": 0.9, "centre_eV": -7.11, "lower_mark_eV": -14.4, "upper_mark_eV": -4.8}, "Ga 4p": {"electrons_per_atom": 1.5, "centre_eV": null, "lower_mark_eV": null, "upper_mark_eV": -2.4}, "Cl 3p": {"electrons_per_atom": 5.5, "centre_eV": -1.26, "lower_mark_eV": -3.4, "upper_mark_eV": -0.4}}, "shares_within_0.3_eV_of_the_valence_band_top_percent": {"Cl 3p": 99, "the rest": 1}, "shares_within_0.3_eV_of_the_conduction_band_bottom_percent": {"Ga 4s": 34, "Cl 3p": 30, "Ga 4p": 5, "the rest": 32}, "shares_of_the_highest_filled_state_percent": {"Cl 3p": 100}, "shares_of_the_lowest_empty_state_percent": {"Ga 4s": 31, "Cl 3p": 26, "Ga 4p": 4, "the rest": 39}}, "ground_state": {"method": "r²SCAN+rVV10", "program": "our DFT code", "energy_above_hull_meV_per_atom": 36, "magnetic_order": "none"}, "notes_on_the_results": {"notes": ["Part of Ga 4p lies far down, among the s bands, which pull its lower mark down to −14.0 eV, and can pull its centre too, which comes out at −7.06 eV, so neither is given as a value."]}, "run_times": {"this_property": ["Our DFT code, r²SCAN+rVV10 single point with density of states (8 atoms, 5×5×5 k-mesh, 11×11×11 k-mesh for the density of states): 56 s on 16 vCPUs (Intel Xeon)."]}}